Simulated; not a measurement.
{"property": "cleavage with guests", "host": "Co", "host_structure": "hcp", "plane": "(0 0 0 1)", "guest": "La on Co sites", "coverage": "4.78 per nm², which is 1 in 4 of the plane's own cells", "series": ["The cleavage of hcp Co on (0 0 0 1), with guests on Co sites, 1 in 4 cells", "The cleavage of hcp Co on (0 0 0 1), with La on Co sites"], "definition": "The guests lie in an ordered sheet at the cut. The work of separation is the energy to part the crystal at a cut, per unit area, and so is the sum of the two new faces' energies. The rigid one moves the two sides apart with no atom relaxed, and the traction is its slope with the opening. The relaxed work's change for each guest is the guest's energy on the new face less that in the crystal, which is the segregation energy in Rice and Wang's theory of embrittlement. A negative one weakens the crystal. The number of guests is fixed, as in a fast fracture, and every cell is neutral. The relaxed work takes them from their lowest form in the crystal to their lowest on a face, and the rigid one parts the crystal as it has relaxed around them. The rigid values are those of one cut. The cut one layer further along, or one that leaves the guests on the other half, can be weaker. Other defects of the same atoms in the crystal, such as an interstitial guest beside a vacancy, weren't searched, and may be lower. The z axis is the plane's normal, so a slab's upper face is (0 0 0 1).", "method": "PBEsol in VASP 6.6.1 (a patched build), on 32 sites that are 15.9 Å thick, in a cell of 4.91 × 4.91 Å at 60°, with about 12.5 Å of vacuum once they're apart. The learned potential PET-OMat ranked the plane's cuts, of which PBEsol's lowest was taken, and searched the clean faces for a reconstruction in this cell. It then relaxed the guest from the faces' outermost Co sites, and from each sort of Co site in the crystal, in 22 relaxations. PBEsol relaxed the lowest forms, and every value and structure here is DFT's. In the crystal the plane's lattice and the cell's lean were held, and its height relaxed on the coarser mesh, so the traction at no opening isn't quite zero. The guest was given no moment of its own in its relaxations. Proposed forms in which a layer peels off, or a whole dense plane of a clean face slides onto other sites, were left out, since in a metastable crystal they begin another phase. The slab's middle, with 8 of its atoms, was held as in the crystal. The rest was relaxed on 36 k-points, and the energy is on 81 k-points, with Methfessel–Paxton smearing of 0.16 eV and, where its faces differ, a dipole correction. A relaxation had that only if the slab has a gap and its two vacuum levels differ by over 1 eV. The closed cell has the same points in the plane, and its cut was opened by lengthening its third vector, with fewer points along that as it opens, which can move the curve's tail by up to 3% of the work. All values are from plane waves to 600 eV and the PAW datasets Co_sv_GW and La_GW. Stresses were corrected for the basis's Pulay stress. The runs had collinear spin, from a ferromagnetic start. r²SCAN, RPBE and r²SCAN+rVV10 repeated the key energies, and the traction at PBEsol's peak, as single points on its structures, strained to their own lattices, but for r²SCAN+rVV10, which is on r²SCAN's. The other functionals had the starting moments of PBEsol's magnetic states, and tried no others. Bader's charges are from critic2. Neighbours are listed out to 2.98 Å, or to 1.22 times the nearest one's distance if that is more, and gaps are those on the k-mesh. There is no spin–orbit coupling, zero-point motion or temperature.", "known_errors": "On the cases calculated so far, the main method missed its check against published measurements, most of them taken from abstracts or at second hand: against solutes' measured enthalpies of segregation to elements' surfaces, the sign was right in 63 of 69. The size was off by 85% (0.33 eV) at the median of 30, and typically 1.7 times the measured one, and the order was right in 87% of the pairs whose measurements differ by over 30%. In a few tests, a finer k-mesh, a thicker slab or single points in a second code, our DFT code, moved a guest's change in the relaxed work by about 0.01 eV, or under 1% of its cell's work. A harder search of 9 random cases moved none by over 0.01 eV. Those forms are included, but a face, or a guest on a site, may have a lower one too. The changes in the rigid work and the traction depend far more on the guest's form, and on how it lies to the cut: with N in AlN, two equally low forms give the first as 0.0 and −1.0 eV. r²SCAN overstates ferromagnetic metals' moments, so PBEsol is the main method here.", "doubts": ["Some of these results are doubtful; see the notes after them."], "change_in_the_relaxed_work_eV_per_guest": {"PBEsol": -4.19, "r2SCAN": null, "RPBE": null, "r2SCAN+rVV10": null}, "agreement_on_that_change": "Fewer than two methods gave a value.", "change_in_the_relaxed_work_percent": {"PBEsol": -63.4, "r2SCAN": null, "RPBE": null, "r2SCAN+rVV10": null}, "change_in_the_rigid_work_eV_per_guest": {"PBEsol": -1.81, "r2SCAN": null, "RPBE": null, "r2SCAN+rVV10": null}, "change_in_the_peak_traction_percent": {"PBEsol": -33.5, "r2SCAN": null, "RPBE": null, "r2SCAN+rVV10": null}, "agreement_on_the_traction's_change": "Fewer than two methods gave a value.", "relaxed_work_of_separation_J_per_m2": {"with_guests": {"PBEsol": 1.855, "r2SCAN": null, "RPBE": null, "r2SCAN+rVV10": null}, "clean": {"PBEsol": 5.07, "r2SCAN": 4.38, "RPBE": 3.8, "r2SCAN+rVV10": 5.07}}, "peak_traction_GPa": {"with_guests": {"PBEsol": 24.1, "r2SCAN": null, "RPBE": null, "r2SCAN+rVV10": null}, "clean": {"PBEsol": 36.3, "r2SCAN": 34.7, "RPBE": 28.9, "r2SCAN+rVV10": 36.9}}, "cut": {"bonds_broken_in_the_cell": "12 Co–Co of 2.44 Å", "outermost_atoms": "4 Co on both faces", "gap_between_its_atomic_planes_ang": 1.98}, "perfect_crystal_PBEsol": {"space_group": "P6_3/mmc (194)", "conventional_cell_to_which_the_indices_refer": {"a_ang": 2.457, "c_ang": 3.969, "gamma": 120.0}, "atoms": [{"element": "Co", "neighbours_ang": "6 Co at 2.439, 6 Co at 2.457", "bader_charge_e": 0.0, "moment_muB": 1.64}]}, "guest_in_the_crystal_PBEsol": {"distance_from_the_cut's_middle_ang": 1.13, "neighbours_ang": "6 Co at 2.457, 6 Co at 2.691", "bader_charge_e": 0.66, "moment_muB": -0.14, "expansion_along_the_normal_on_the_coarser_mesh_ang": 0.43, "that_on_the_finer_mesh_estimated_from_its_remaining_stress_ang": 0.41, "starts_on_the_coarser_mesh": [{"start": "one of the search's", "ended": "as the one given"}], "structure": {"cell_ang": [[4.915, 0.0, 0.0], [2.457, 4.256, 0.0], [0.0, 0.0, 16.31]], "atoms_ang": ["Co -1.229 -0.750 1.242", "Co -1.229 0.709 3.158", "Co -1.229 -0.712 5.150", "Co -1.229 0.709 7.136", "Co -1.229 -0.712 9.121", "Co -1.229 0.709 11.113", "Co -1.229 -0.750 13.029", "Co 0.035 1.439 1.242", "Co -0.012 2.844 3.165", "Co 0.003 1.420 5.150", "Co 0.001 2.837 7.136", "Co 0.003 1.420 9.121", "Co -0.012 2.844 11.106", "Co 0.035 1.439 13.029", "Co 0.020 2.826 15.290", "Co 1.229 -0.709 1.011", "Co 1.229 0.695 3.165", "Co 1.229 -0.709 5.159", "Co 1.229 0.710 7.136", "Co 1.229 -0.709 9.112", "Co 1.229 0.695 11.106", "Co 1.229 -0.709 13.260", "Co 1.229 0.733 15.290", "Co 2.422 1.439 1.242", "Co 2.469 2.844 3.165", "Co 2.455 1.420 5.150", "Co 2.456 2.837 7.136", "Co 2.455 1.420 9.121", "Co 2.469 2.844 11.106", "Co 2.422 1.439 13.029", "Co 2.437 2.826 15.290", "La -1.229 0.709 15.290"]}}, "guest_on_a_face_PBEsol": {"face": "upper", "height_over_the_host's_outermost_atom_ang": 1.3, "neighbours_ang": "4 Co at 2.778, 2 Co at 2.792", "bader_charge_e": 1.06, "moment_muB": -0.16, "work_function_eV": {"upper_face": 1.92, "lower_face": 5.15}, "moment_muB_per_cell": 48.08, "starts_on_the_coarser_mesh": [{"start": "one of the search's", "ended": "as the one given"}], "structure": {"cell_ang": [[4.915, 0.0, 0.0], [2.457, 4.256, 0.0], [0.0, 0.0, 26.4]], "atoms_ang": ["Co -1.229 -0.710 6.289", "Co -1.229 0.709 8.221", "Co -1.229 -0.709 10.233", "Co -1.229 0.709 12.203", "Co -1.229 -0.709 14.188", "Co -1.229 0.710 16.151", "Co -1.229 -0.687 18.159", "Co 0.000 1.419 6.289", "Co -0.001 2.838 8.219", "Co -0.001 1.418 10.232", "Co -0.001 2.837 12.203", "Co -0.001 1.419 14.188", "Co 0.004 2.834 16.175", "Co -0.018 1.409 18.165", "Co 0.012 2.841 20.055", "Co 1.228 -0.709 6.289", "Co 1.228 0.709 8.218", "Co 1.228 -0.709 10.233", "Co 1.228 0.709 12.203", "Co 1.228 -0.709 14.188", "Co 1.228 0.714 16.177", "Co 1.228 -0.710 18.137", "Co 1.228 0.714 20.057", "Co 2.457 1.419 6.289", "Co 2.457 2.838 8.219", "Co 2.457 1.418 10.232", "Co 2.457 2.837 12.203", "Co 2.457 1.419 14.188", "Co 2.452 2.834 16.175", "Co 2.474 1.409 18.165", "Co 2.444 2.841 20.055", "La -1.229 0.731 21.361"]}}, "clean_slab_PBEsol": {"work_function_eV": 5.13, "moment_muB_per_cell": 51.3, "largest_move_from_the_crystal's_sites_ang": 0.04}, "rigid_opening_with_guests_PBEsol": {"columns": ["opening_ang", "energy_J_per_m2", "traction_GPa", "largest_moment_muB"], "rows": ["0 | 0.0 | 0.59 | 1.66", "0.25 | 0.265 | 17.8 | 1.7", "0.45 | 0.69 | 23.3 | 1.74", "0.6 | 1.05 | 24.1 | 1.77", "0.65 | 1.17 | 24.1 | 1.78", "0.9 | 1.752 | 21.8 | 1.8", "1.4 | 2.66 | 14.3 | 1.82", "2.2 | 3.407 | 5.4 | 1.82", "apart | 3.759 | – | 1.82"]}, "rigid_opening_clean_PBEsol": {"columns": ["opening_ang", "energy_J_per_m2", "traction_GPa", "largest_moment_muB"], "rows": ["0 | 0.0 | -0.28 | 1.64", "0.25 | 0.416 | 28.7 | 1.7", "0.45 | 1.076 | 35.7 | 1.74", "0.54 | 1.403 | 36.3 | 1.75", "0.65 | 1.801 | 35.6 | 1.76", "0.9 | 2.638 | 30.7 | 1.77", "1.4 | 3.866 | 18.5 | 1.77", "2.2 | 4.782 | 6.15 | 1.76", "apart | 5.146 | – | 1.75"]}, "notes_on_the_results": {"doubts": ["r²SCAN gave no result with the guests. Its run crashed, or ran out of time or memory.", "RPBE gave no result with the guests. Its run crashed, or ran out of time or memory.", "r²SCAN+rVV10 gave no result with the guests. Its run crashed, or ran out of time or memory."]}, "run_times": ["PBEsol relaxation of the crystal, in VASP (2 atoms): 621 s on 16 vCPUs (AMD EPYC).", "a search of cuts and their faces on the learned potential PET-OMat (8 atoms): 59 s on 16 vCPUs (Intel Xeon).", "PBEsol relaxation of a slab, in VASP (8 atoms): 302 s on 16 vCPUs (AMD EPYC).", "PBEsol relaxation of a slab, from a shake, in VASP (8 atoms): 1,439 s on 16 vCPUs (AMD EPYC).", "a search of faces in a wider cell on the learned potential PET-OMat (32 atoms): 174 s on 16 vCPUs (AMD EPYC).", "PBEsol relaxation of a slab, in VASP, 2 runs (32 atoms): 1,550 to 10,706 s each on 32 vCPUs (AMD EPYC).", "PBEsol relaxation of a slab, from a shake, in VASP (32 atoms): 11,668 s on 32 vCPUs (AMD EPYC).", "a search of a guest's sites on the learned potential PET-OMat (32 atoms): 89 s on 16 vCPUs (AMD EPYC).", "PBEsol single point of the closed cell, in VASP, 3 runs (32 atoms): 987 to 10,287 s each on 32 vCPUs (AMD EPYC, Intel Xeon).", "PBEsol single point of a slab, in VASP, 5 runs (32 atoms): 1,635 to 22,481 s each on 32 vCPUs (AMD EPYC, Intel Xeon).", "PBEsol single point of a partly opened cut, in VASP, 14 runs (32 atoms): 1,065 to 12,598 s each on 32 vCPUs (AMD EPYC, Intel Xeon).", "r²SCAN relaxation of the crystal, in VASP (2 atoms): 538 s on 16 vCPUs (AMD EPYC).", "r²SCAN single point of the closed cell, in VASP, 2 runs (32 atoms): 1,432 to 4,772 s each on 32 vCPUs (AMD EPYC).", "r²SCAN single point of a slab, in VASP, 3 runs (32 atoms): 1,884 to 25,001 s each on 32 vCPUs (AMD EPYC, Intel Xeon).", "r²SCAN single point of a partly opened cut, in VASP, 2 runs (32 atoms): 2,935 to 12,947 s each on 32 vCPUs (AMD EPYC).", "RPBE relaxation of the crystal, in VASP (2 atoms): 219 s on 16 vCPUs (AMD EPYC).", "RPBE single point of the closed cell, in VASP, 2 runs (32 atoms): 1,320 to 5,559 s each on 32 vCPUs (AMD EPYC).", "RPBE single point of a slab, in VASP, 3 runs (32 atoms): 1,266 to 4,077 s each on 32 vCPUs (AMD EPYC, Intel Xeon).", "RPBE single point of a partly opened cut, in VASP, 2 runs (32 atoms): 1,412 to 3,062 s each on 32 vCPUs (AMD EPYC, Intel Xeon).", "r²SCAN+rVV10 single point of the closed cell, in VASP, 2 runs (32 atoms): 2,152 to 3,818 s each on 32 vCPUs (Intel Xeon).", "r²SCAN+rVV10 single point of a slab, in VASP, 4 runs (32 atoms): 2,270 to 8,077 s each on 32 vCPUs (AMD EPYC, Intel Xeon).", "r²SCAN+rVV10 single point of a partly opened cut, in VASP, 2 runs (32 atoms): 3,358 to 8,287 s each on 32 vCPUs (AMD EPYC).", "PBEsol relaxation of the crystal with its guest, in VASP (32 atoms): 7,085 s on 32 vCPUs (AMD EPYC).", "a single point, in VASP, with no result as it passed its time limit, 3 runs: 36,004 s each on 32 vCPUs (AMD EPYC, Intel Xeon)."]}